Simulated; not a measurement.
{"formula": "GeP", "space_group": "Cmc2_1", "property": "effective masses", "method": {"name": "r²SCAN+rVV10 without spin–orbit coupling or phonons, as the bare bands' conductivity masses, averaged over each edge's carriers at 300 K", "program": "The DFT code and BoltzTraP2 26.3.1", "known_error": "In our tests against HSE06 with spin–orbit coupling, r²SCAN's mean masses were 8% off for the electrons of 12 semiconductors and 13% off for the holes of nine, which were mostly too light."}, "notes": ["The layers lie in the ab plane.", "A carrier's mass is the harmonic mean over directions.", "The distance to the next band is the least at one k-point, among the states within 0.1 eV of the edge.", "Coordinates of k are in the reciprocal axes of the conventional cell."], "caution": "The crystal's structure or ground state is in some doubt; see the notes after the results.", "values": {"electron_mass_mₑ": 0.34, "electron_masses_by_direction_mₑ": {"along b": 0.26, "along a": 0.35, "along c": 0.49}, "electron_mass_within_layers_mₑ": 0.3, "electron_density_of_states_mass_mₑ": 0.54, "effective_density_of_conduction_states_at_300_K_per_cm3": 1e+19, "conduction_bottom_at": "near k = (0.42, 0, 0)", "distance_to_the_next_conduction_band_eV": 0.33, "hole_mass_mₑ": 0.68, "hole_masses_by_direction_mₑ": {"along c": 0.38, "along b": 1.1, "along a": 1.2}, "hole_mass_within_layers_mₑ": 1.2, "hole_density_of_states_mass_mₑ": 1.1, "effective_density_of_valence_states_at_300_K_per_cm3": 2.7e+19, "valence_top_at": "near k = (0.07, 0.11, 0)", "distance_to_the_next_valence_band_eV": 0.28}, "structure": {"cell": {"a": 3.617, "b": 21.302, "c": 13.703}, "sites": [["Ge", "4a", 0, 0.0598, 0], ["Ge", "4a", 0, 0.1712, 0.043], ["Ge", "4a", 0, 0.2016, 0.6181], ["Ge", "4a", 0, 0.2044, 0.4392], ["Ge", "4a", 0, 0.4325, 0.9241], ["Ge", "4a", 0, 0.4353, 0.1033], ["P", "4a", 0, 0.0002, 0.6464], ["P", "4a", 0, 0.1138, 0.3431], ["P", "4a", 0, 0.2311, 0.8967], ["P", "4a", 0, 0.3094, 0.6483], ["P", "4a", 0, 0.3447, 0.1993], ["P", "4a", 0, 0.4597, 0.3945]], "relaxed_in": "r²SCAN+rVV10", "starting_structure": "a guess, made by putting other elements into another crystal's structure, and relaxing or resizing it with learned potentials"}, "ground_state": {"method": "r²SCAN+rVV10", "program": "dft", "energy_above_hull_meV_per_atom": 0, "magnetic_order": "none"}, "notes_on_the_results": {"notes": ["The remaining notes are on the crystal's structure and ground state.", "At its size, the gap in r²SCAN+rVV10 is typically 20 to 40% too narrow, by our tests, and can be under half the real one."]}, "run_times": {"this_property": ["r²SCAN+rVV10 single point with band energies, 6 runs (24 atoms, 20 k-points): from 28 s (bands at 32 k-points) to 2.4 min (bands at 320 k-points) on 16 vCPUs, summing to 7.9 min.", "r²SCAN+rVV10 single point with band energies (24 atoms, 20 k-points, bands at 2 k-points): 40 s on 4 vCPUs (Intel Xeon).", "BoltzTraP2, band interpolation and Boltzmann transport (24 atoms, 4 bands, 583 irreducible k-points): 14 s on 4 vCPUs (AMD EPYC).", "Together these used 2.2 vCPU-hours."]}}